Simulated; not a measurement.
{"step": "CH3CHCHC* → CH2CHCHC* + H*", "face": "Ir(211)", "method": "r²SCAN+rVV10 single points in two plane-wave PAW programs, our DFT code and VASP 6.6.1 (at 600 eV, mostly on its GW or hard potentials, with real-space projectors and from a rough start in RPBE), on a saddle and the minima on its two sides, as rev-vdW-DF2 made them from a learned potential's path. They share the slab of 72 atoms, the k-mesh and the smearing. Both values are without spin, so that they can be compared. rev-vdW-DF2 found no moment at the saddle, though r²SCAN may have a lower, magnetic state. The minima needn't be the lowest states of the reactants and products, and a star marks what is adsorbed. This tests the programs, and says nothing of the functional's own error.", "bonded": {"before": "C to 3 Ir; C to 1 Ir (×2)", "top": "C to 3 Ir; C to 1 Ir (×3)", "after": "C to 3 Ir; C to 1 Ir (×3); H to 2 Ir"}, "top_above_the_minimum_before_it_eV": {"our DFT code": 0.435, "VASP": 0.434, "difference": "0.001 eV, 0.2% of their mean size"}, "top_above_the_minimum_after_it_eV": {"our DFT code": 0.874, "VASP": 0.873, "difference": "0.001 eV, 0.1% of their mean size"}, "run_times": ["r²SCAN+rVV10 single point on a slab in our DFT code, with a search for lower electronic states, 3 runs (81 atoms): 167 to 418 s each on 16 vCPUs (AMD EPYC, Intel Xeon)."]}